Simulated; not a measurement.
{"material": "P4/nmm PrSF(001) on F-43m CdTe(100)", "family": "junctions of semiconductors and insulators", "design": {"substrate": "CdTe", "film": "PrSF", "fit": 1}, "method": "One abrupt interface between two stoichiometric slabs in vacuum, at 0 K, with the film strained to the substrate. Indices are on the axes of each space group's standard setting. Each crystal was relaxed beforehand in r²SCAN+rVV10 in VASP. The learned potential PET-MAD ranked its faces and endings, and with D3 chose the arrangement, and but for magnetic metals and some other magnets set the film's thinning and inner displacements and each slab's far face, which DFT holds as they are. r²SCAN+rVV10 in our DFT code (PAW, 480 eV, dipole correction) relaxed up to 6 Å on each side of the interface, and the same atoms of each slab alone, for up to three pairs of endings. The values are those of the pair with the highest work of separation less the cost of its two cuts, which is the potential's less what the bare slabs gain in DFT. Band edges are those of the unstrained bulk crystals in HSE06, plus any spin–orbit shift from r²SCAN in VASP, lined up by the atoms' potentials in each slab's middle, and followed to the interface along any field there.", "check_against_measurements": {"summary": "The valence offsets were compared with published measurements on 103 pairs, whatever face was measured, and the conduction offsets on 40, many of them derived from measured gaps. They were 0.91 and 0.93 eV off (root mean square). Half of the valence offsets were within 0.38 eV, but 19 missed by over 1 eV, and the worst by 3.9 eV. Sorted afterwards, those with a face that is said to be made neutral by a partly filled plane, or with a warning of a field, did no better than predicting no change, and those with a gap of over 6 eV were about 1.2 eV off. The work and the dipole are unchecked. About a fifth of the library was added after this comparison: most of its magnets, ordered alloys and semimetals, every crystal of over 24 atoms, and those with Pr, Nd or a noble gas.", "properties": {"valence offset": {"bar": "missed, with a mean error in a change of 0.92 eV, against a bar of 0.35 and 1.76 for predicting no change", "least_change_taken_as_resolved": "0.95 eV"}, "conduction offset": {"bar": "missed, with a mean error in a change of 0.70 eV, against a bar of 0.35 and 1.42 for predicting no change", "least_change_taken_as_resolved": "0.95 eV"}}}, "known_limit": "Our DFT code often warns that a k-mesh, which is shifted off Γ, lacks the crystal's symmetry. For 107 bulk crystals with that warning, the HSE06 gaps were within 0.1 eV of VASP's. Its effect on the slabs is untested.", "warnings": ["The 4f electrons of Pr are held in the core, as for a trivalent atom, by pslibrary's PAW files with an added f projector that was set by agreement with VASP.", "In real PrSF, 4f levels can lie inside this gap, which may then be narrower, and neither code has them.", "Nothing tests how far the two crystals would react in time, or whether this interface could be grown. Other faces, endings or oxygen contents can give very different values."], "caution": "Some of these results are doubtful; see the notes after them.", "substrate": {"formula": "CdTe", "space_group": "F-43m", "lattice_lengths_A": [6.527, 6.527, 6.527], "face": "(100)", "cells_in_the_ending": 2, "outer_planes_before_relaxing": "Cd, Te₂ at 1.6 Å", "on_the_relaxed_bare_face": "each element's outermost atom lies at a depth of 0.0 Å for Cd and 0.0 Å for Te", "hse06_gap_eV": 1.29, "r2scan_rvv10_gap_without_spin_orbit_coupling_eV": 1.17, "spin_orbit_coupling_included": true, "bare_ionisation_energy_eV": 5.3, "bare_electron_affinity_eV": 4.01}, "film": {"formula": "PrSF", "space_group": "P4/nmm", "lattice_lengths_A": [3.972, 3.972, 6.928], "face": "(001)", "cells_in_the_ending": 1, "outer_planes_before_relaxing": "S, Pr at 0.8 Å, F₂ at 2.4 Å", "on_the_relaxed_bare_face": "each element's outermost atom lies at a depth of 0.0 Å for S, 0.9 Å for Pr and 2.4 Å for F", "note": "The lattice lengths are the unstrained crystal's, and the bare levels the strained film's.", "hse06_gap_eV": 2.08, "r2scan_rvv10_gap_without_spin_orbit_coupling_eV": 1.63, "spin_orbit_coupling_included": true, "bare_ionisation_energy_eV": 6.86, "bare_electron_affinity_eV": 4.79}, "fit": "5 cells of PrSF(001) on 4 of CdTe(100), with [2-10] along [01-1], in 85.2 Å² and 146 atoms; the film is strained by +3.9% and +3.9% in the plane and −4.3% along its normal", "values": {"valence_offset_eV": -1.66, "conduction_offset_eV": -0.88, "work_of_separation_J_per_m2": 0.39, "shortest_distance_across_A": 2.6, "interface_dipole_eV": -0.1, "alignment": "staggered (type II), with the lower conduction edge in PrSF and the higher valence edge in CdTe"}, "standard_errors": {}, "definitions": {"valence_offset_eV": "The film's valence edge less the substrate's.", "conduction_offset_eV": "The film's conduction edge less the substrate's.", "work_of_separation_J_per_m2": "The energy to part the interface into two relaxed slabs, with the film still strained.", "shortest_distance_across_A": "The shortest distance between an atom of the substrate and one of the film.", "interface_dipole_eV": "How far joining raises the film's levels against the substrate's, from where a common vacuum level puts them."}, "search": ["the learned potential PET-MAD, with D3's dispersion, relaxed 32 placings of 2 pairs of endings, and has a work of separation of 0.40 J/m² for this one", "CdTe(100) is made neutral by a partly filled outer plane, and ends, before relaxing and in 2 cells of its face, in Cd, Te₂ at 1.6 Å", "PrSF ends, before relaxing and in one cell of its face, in S, Pr at 0.8 Å, F₂ at 2.4 Å", "the potential has no spin, and was given La in place of Pr"], "other_endings": ["in the same DFT with CdTe ending in Te, Cd₂ at 1.6 Å, which ranks 0.36 J/m² behind: valence offset −0.86 eV, conduction offset −0.07 eV, dipole −0.28 eV and work of separation 0.28 J/m², with a bare ionisation energy of 6.28 eV for CdTe and S–Cd nearest across (its joined cell's furthest atom, of Cd, moved 2.27 Å; less sure, for a rearranged joined cell)"], "bonding": "shortest distance across 2.60 Å (S–Cd, the film's atom first); contacts within 1.17 times their covalent radii and 0.7 Å of both atoms' shortest: S–Cd 2.3 per nm² at 2.60–2.64 Å, Pr–Te 4.7 per nm² at 3.71–3.90 Å", "structure": {"cell_A": [[0.0, 9.23, 0.0], [-9.23, 0.0, 0.0], [0.0, 0.0, 56.0]], "symbols": "Cd Te Te Cd Cd Te Te Cd Cd Te Te Cd Cd Te Te Cd Cd Te Te Cd Cd Te Te Cd Cd Te Te Cd Cd Te Te Cd Cd Te Te Cd Cd Te Te Cd Cd Te Te Cd Cd Te Te Cd Cd Te Te Cd Cd Te Te Cd S Pr F F Pr S S Pr F F Pr S S Pr F F Pr S S Pr F F Pr S S Pr F F Pr S S Pr F F Pr S S Pr F F Pr S S Pr F F Pr S S Pr F F Pr S S Pr F F Pr S S Pr F F Pr S S Pr F F Pr S S Pr F F Pr S S Pr F F Pr S S Pr F F Pr S", "substrate_atoms": 56, "positions_from_the_learned_potential_A": [[-6.93, 2.3, 7.61], [-0.32, 2.31, 7.64], [-8.91, 6.92, 7.64], [-4.61, 4.62, 9.32], [-9.23, 4.62, 9.32], [-6.92, 4.6, 10.97], [-2.31, 4.63, 10.97], [-2.31, 6.92, 12.6], [-2.31, 2.31, 12.6], [0.0, 2.31, 14.23], [-0.0, 6.92, 14.23], [-0.0, 0.0, 15.86], [0.0, 4.62, 15.86], [-6.92, 4.62, 17.49], [-2.31, 4.62, 17.49], [-2.31, 6.92, 19.12], [-2.31, 2.31, 19.12], [-0.0, 2.31, 20.75], [-0.0, 6.92, 20.75], [-0.0, 0.0, 22.39], [0.0, 4.62, 22.39], [-6.94, 4.72, 24.0], [-2.29, 4.47, 23.98], [-6.62, 2.46, 25.68], [-7.25, 7.0, 25.74], [-8.9, 2.44, 27.33], [-0.45, 7.55, 27.27], [-0.67, 4.92, 27.83], [-2.31, 6.92, 7.61], [-4.94, 6.93, 7.64], [-4.3, 2.31, 7.64], [-9.23, 0.0, 9.32], [-4.62, 0.0, 9.32], [-2.31, 9.22, 10.97], [-6.92, 0.01, 10.97], [-6.92, 2.31, 12.6], [-6.92, 6.92, 12.6], [-4.62, 6.92, 14.23], [-4.62, 2.31, 14.23], [-4.62, 4.62, 15.86], [-4.62, 0.0, 15.86], [-2.31, 0.0, 17.49], [-6.92, 0.0, 17.49], [-6.92, 2.31, 19.12], [-6.92, 6.92, 19.12], [-4.62, 6.92, 20.75], [-4.62, 2.31, 20.75], [-4.62, 4.62, 22.39], [-4.62, 0.0, 22.39], [-2.32, 9.13, 23.96], [-6.92, 0.07, 24.08], [-2.58, 6.78, 25.55], [-1.94, 2.15, 25.64], [-4.91, 6.18, 27.19], [-4.22, 2.21, 27.29], [-4.4, 8.79, 27.7], [-3.14, 1.78, 48.39], [-2.22, 4.55, 47.53], [-4.06, 3.63, 45.96], [-1.3, 2.7, 45.96], [-3.15, 1.78, 44.4], [-2.22, 4.55, 43.61], [-3.15, 1.78, 41.54], [-2.22, 4.55, 40.77], [-4.07, 3.63, 39.26], [-1.3, 2.7, 39.26], [-3.15, 1.78, 37.76], [-2.22, 4.55, 36.98], [-3.15, 1.78, 34.92], [-2.23, 4.57, 34.13], [-4.02, 3.67, 32.48], [-1.34, 2.76, 32.54], [-3.16, 1.82, 30.96], [-2.13, 4.58, 30.0], [-8.68, 3.63, 48.39], [-7.76, 6.39, 47.53], [-0.37, 5.47, 45.96], [-6.84, 4.54, 45.96], [-8.69, 3.62, 44.4], [-7.76, 6.4, 43.61], [-8.69, 3.63, 41.54], [-7.76, 6.4, 40.77], [-0.38, 5.47, 39.26], [-6.84, 4.55, 39.26], [-8.69, 3.63, 37.76], [-7.76, 6.4, 36.98], [-8.69, 3.63, 34.92], [-7.75, 6.37, 34.14], [-0.38, 5.46, 32.54], [-6.82, 4.56, 32.59], [-8.64, 3.58, 31.04], [-7.7, 6.35, 30.18], [-1.3, 7.32, 48.39], [-0.37, 0.85, 47.53], [-2.22, 9.16, 45.96], [-8.68, 8.24, 45.96], [-1.3, 7.32, 44.4], [-0.38, 0.86, 43.61], [-1.3, 7.32, 41.54], [-0.38, 0.86, 40.77], [-2.23, 9.17, 39.26], [-8.69, 8.24, 39.26], [-1.3, 7.32, 37.76], [-0.38, 0.86, 36.98], [-1.3, 7.32, 34.92], [-0.41, 0.85, 34.13], [-2.27, 9.15, 32.6], [-8.66, 8.18, 32.6], [-1.23, 7.33, 30.98], [-0.4, 0.8, 30.35], [-6.84, 9.17, 48.39], [-5.91, 2.7, 47.53], [-7.76, 1.78, 45.96], [-4.99, 0.85, 45.96], [-6.84, 9.16, 44.4], [-5.92, 2.7, 43.61], [-6.84, 9.17, 41.54], [-5.92, 2.71, 40.77], [-7.76, 1.78, 39.26], [-4.99, 0.86, 39.26], [-6.84, 9.17, 37.76], [-5.92, 2.7, 36.98], [-6.84, 9.17, 34.92], [-5.9, 2.72, 34.14], [-7.77, 1.77, 32.64], [-4.99, 0.87, 32.58], [-6.87, 9.19, 31.12], [-6.01, 2.7, 30.26], [-4.99, 5.48, 48.39], [-4.07, 8.24, 47.53], [-5.91, 7.32, 45.96], [-3.15, 6.39, 45.96], [-5.0, 5.47, 44.4], [-4.07, 8.24, 43.61], [-4.99, 5.47, 41.54], [-4.07, 8.24, 40.77], [-5.92, 7.32, 39.26], [-3.15, 6.4, 39.26], [-4.99, 5.47, 37.76], [-4.07, 8.24, 36.98], [-4.99, 5.47, 34.92], [-4.06, 8.23, 34.13], [-5.88, 7.31, 32.54], [-3.14, 6.38, 32.47], [-5.05, 5.48, 30.88], [-4.05, 8.36, 30.23]], "relaxed_positions_A": [[-6.93, 2.3, 7.61], [-0.32, 2.31, 7.64], [-8.91, 6.92, 7.64], [-4.61, 4.62, 9.32], [-9.23, 4.62, 9.32], [-6.92, 4.6, 10.97], [-2.31, 4.63, 10.97], [-2.31, 6.92, 12.6], [-2.31, 2.31, 12.6], [0.0, 2.31, 14.23], [0.0, 6.92, 14.23], [0.0, 0.0, 15.86], [0.0, 4.62, 15.86], [-6.92, 4.62, 17.49], [-2.31, 4.62, 17.49], [-2.31, 6.92, 19.12], [-2.31, 2.31, 19.12], [0.0, 2.31, 20.75], [0.0, 6.92, 20.75], [0.0, 0.0, 22.39], [0.0, 4.62, 22.39], [-6.94, 4.71, 24.01], [-2.29, 4.49, 23.99], [-6.61, 2.45, 25.69], [-7.24, 6.98, 25.78], [-8.9, 2.43, 27.34], [-0.47, 7.55, 27.33], [-0.69, 4.9, 27.84], [-2.31, 6.92, 7.61], [-4.94, 6.93, 7.64], [-4.3, 2.31, 7.64], [-9.23, 0.0, 9.32], [-4.62, 0.0, 9.32], [-2.31, 9.22, 10.97], [-6.92, 0.01, 10.97], [-6.92, 2.31, 12.6], [-6.92, 6.92, 12.6], [-4.62, 6.92, 14.23], [-4.62, 2.31, 14.23], [-4.62, 4.62, 15.86], [-4.62, 0.0, 15.86], [-2.31, 0.0, 17.49], [-6.92, 0.0, 17.49], [-6.92, 2.31, 19.12], [-6.92, 6.92, 19.12], [-4.62, 6.92, 20.75], [-4.62, 2.31, 20.75], [-4.62, 4.62, 22.39], [-4.62, 0.0, 22.39], [-2.32, 9.14, 23.98], [-6.91, 0.05, 24.1], [-2.58, 6.78, 25.57], [-1.96, 2.17, 25.65], [-4.9, 6.13, 27.24], [-4.2, 2.2, 27.33], [-4.29, 8.75, 27.67], [-3.14, 1.79, 48.29], [-2.22, 4.55, 47.43], [-4.06, 3.63, 45.86], [-1.3, 2.71, 45.86], [-3.15, 1.79, 44.3], [-2.22, 4.56, 43.51], [-3.15, 1.79, 41.44], [-2.22, 4.56, 40.66], [-4.07, 3.64, 39.16], [-1.3, 2.71, 39.16], [-3.15, 1.79, 37.65], [-2.22, 4.56, 36.88], [-3.15, 1.79, 34.81], [-2.23, 4.58, 34.03], [-4.01, 3.69, 32.44], [-1.35, 2.78, 32.51], [-3.16, 1.82, 30.98], [-2.14, 4.58, 30.02], [-8.68, 3.64, 48.29], [-7.76, 6.4, 47.43], [-0.37, 5.48, 45.86], [-6.84, 4.55, 45.86], [-8.69, 3.63, 44.3], [-7.76, 6.4, 43.51], [-8.68, 3.64, 41.44], [-7.76, 6.41, 40.66], [-0.38, 5.48, 39.16], [-6.84, 4.56, 39.16], [-8.69, 3.64, 37.65], [-7.76, 6.4, 36.88], [-8.68, 3.64, 34.81], [-7.75, 6.38, 34.04], [-0.4, 5.47, 32.5], [-6.82, 4.57, 32.56], [-8.66, 3.6, 31.06], [-7.71, 6.37, 30.21], [-1.3, 7.33, 48.29], [-0.37, 0.86, 47.43], [-2.22, 9.17, 45.86], [-8.68, 8.24, 45.86], [-1.3, 7.32, 44.3], [-0.38, 0.87, 43.51], [-1.3, 7.33, 41.44], [-0.38, 0.87, 40.66], [-2.22, 9.17, 39.16], [-8.69, 8.25, 39.16], [-1.3, 7.33, 37.65], [-0.38, 0.87, 36.88], [-1.3, 7.33, 34.81], [-0.42, 0.86, 34.02], [-2.27, 9.15, 32.56], [-8.67, 8.18, 32.57], [-1.23, 7.34, 30.98], [-0.39, 0.81, 30.4], [-6.83, 9.18, 48.29], [-5.91, 2.71, 47.43], [-7.75, 1.79, 45.86], [-4.99, 0.86, 45.86], [-6.84, 9.17, 44.3], [-5.91, 2.71, 43.51], [-6.84, 9.17, 41.44], [-5.91, 2.71, 40.66], [-7.76, 1.79, 39.16], [-4.99, 0.87, 39.16], [-6.84, 9.17, 37.65], [-5.91, 2.71, 36.88], [-6.84, 9.17, 34.81], [-5.9, 2.73, 34.03], [-7.78, 1.79, 32.61], [-4.98, 0.88, 32.55], [-6.87, 9.2, 31.17], [-6.01, 2.7, 30.3], [-4.99, 5.48, 48.29], [-4.07, 8.25, 47.43], [-5.91, 7.33, 45.86], [-3.14, 6.4, 45.86], [-5.0, 5.48, 44.3], [-4.07, 8.25, 43.51], [-4.99, 5.48, 41.44], [-4.07, 8.25, 40.66], [-5.92, 7.33, 39.16], [-3.15, 6.4, 39.16], [-4.99, 5.48, 37.65], [-4.07, 8.25, 36.88], [-4.99, 5.48, 34.81], [-4.06, 8.24, 34.03], [-5.87, 7.32, 32.51], [-3.14, 6.38, 32.43], [-5.04, 5.49, 30.9], [-4.06, 8.36, 30.24]], "largest_force_eV_per_A": 0.071}, "notes_on_the_results": {"warnings": ["CdTe's bare levels, and so the dipole, are those of its partly filled plane, and may be far from a real surface's. So may the line-up, where the crystals hardly bond.", "In the slab of PrSF, the elements' potentials have shifted from the bulk's by amounts that differ by 0.26 eV, and their mean places its edges.", "The joined cell has rearranged, moving an atom of Cd in CdTe by 1.4 Å, and another search could end elsewhere.", "Alone, the slab of CdTe has rearranged, moving an atom of Cd by 1.5 Å. Its bare levels are that slab's, and the work is measured against it."]}, "run_times": ["structure search with the learned potential PET-MAD and D3 (146 atoms): 228 s on 16 vCPUs (AMD EPYC).", "r²SCAN+rVV10 potentials and edges of a bulk crystal in our DFT code, 2 runs (2 to 6 atoms): 4 to 6 s each on 16 vCPUs (AMD EPYC, Intel Xeon).", "HSE06 band edges of a bulk crystal in our DFT code (2 atoms): 9 s on 16 vCPUs (AMD EPYC).", "HSE06 band edges of a bulk crystal in our DFT code (6 atoms): 21 s on 16 vCPUs (Intel Xeon).", "r²SCAN+rVV10 relaxation of a slab in our DFT code, 5 runs (56 to 146 atoms): 97 to 701 s each on 16 vCPUs (Intel Xeon).", "r²SCAN+rVV10 single point of a slab in our DFT code, 5 runs (56 to 146 atoms): 25 to 253 s each on 16 vCPUs (AMD EPYC, Intel Xeon)."]}